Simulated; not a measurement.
{"what": "One Ar atom of 25 eV hits β-Si₃N₄(0001) with 6.0 NH₂ and 6.0 NH per nm², after 4.0 exchanges per nm² of NH₂ for F, along the normal, as an ion from a plasma would", "aimed_at": "a point 0.1 Å from the highest Si atom", "series": "Other records change one of the energy, the projectile, the angle, the aim and the surface.", "method": "Born–Oppenheimer dynamics on r²SCAN forces from plane-wave PAW DFT in VASP, at a cutoff of 400 eV, with the PAW files Si_GW, N_GW_new, H_GW, F_GW_new and Ar_GW, the Γ point, Gaussian smearing of 0.08 eV and no dipole correction. Our script moved the atoms by velocity Verlet, with a varying time step. The slab was relaxed in r²SCAN, to forces of 0.03 eV/Å, and starts at rest, with no thermal or zero-point motion. The Ar arrives as a neutral atom with 25 eV far from the surface, and stands for an ion that has been neutralised on its way in. The atoms at the slab's back are on weak springs, with friction and a mass of at least 16 daltons, so that they take up the shock as a deep solid would. Atoms over 4.9 Å to the side of the first contact have a weaker friction, which takes up what would have spread sideways, unless the projectile has touched them or they're off their sites. Spin-polarised states are tried as atoms come loose. They're also tried every 70 steps while a bond is broken. If a trial's state is lower, and the atom or group that gains the moment is loose, that gets the difference back as motion, having been pulled back by too high a state. Otherwise the difference is lost. Whatever comes clear of the slab is taken out of the cell, and its energy is corrected for the rest of its way by calculating it and the slab apart. The run ends 60 fs after the last atom had 1 eV or was on its way out, or at a limit of time or steps. It goes on for up to 510 fs after the hardest collision while a halogen, or a projectile heavier than He, is driven in and most of the energy is potential, since it may then rebound. If a bond has changed, an atom other than H is over 2 Å from its place, or the slab has gained or lost an atom, it's then relaxed with its back held, which is a sudden quench.", "surface": "The slab was cut from the bulk crystal, with five atomic planes. Its lowest layers are held at the bulk's places, and their cut bonds are capped with H. Its top was annealed with the learned potential PET-MAD-S 1.6, and r²SCAN+rVV10 then chose among several forms. The crystal's own narrow channels run straight through the slab, to its held back. The modified layer is the lowest of 7,207 structures that a search on learned potentials tried, of which r²SCAN+rVV10 in our DFT code relaxed and ranked the best. It needn't be the form that a plasma leaves. The cell is Si₄₅N₆₃F₆H₃₃, over 150 Å², and 9.3 Å thick. Here only 60 atoms count as its back, and the rest are free. Before the impact, as judged by distance, 6 of the cell's 6 F atoms are already bonded to the host (as 6 SiF).", "known_errors": "This is one trajectory, and no yield or mean. The first collision changes smoothly with the aim and the energy, but what leaves and what damage stays can change wholly with a shift of a few tenths of an Å, as a real surface's vibrations would bring. The surface is undamaged, where one under a plasma is soon disordered. The electrons stay in their ground state, so an ion's neutralisation energy and any heating of the electrons are left out. Along the part of its path that lies no more than 1 Å outside the slab, Lindhard and Scharff's formula puts the projectile's loss to them at 1.1 eV (4% of its energy), which is only a rough guide for so slow an atom, and ignores the slab's gap, which should lessen it. The usual cells' sizes and frictions were tested with the learned potential NEP89 and a ZBL repulsion, on 780 impacts of Ar at 25 to 75 eV on 13 surfaces, against cells of about 800 to 1,500 atoms, which for the amorphous ones were wider but no deeper. The projectile's fate was the same in 97%, and the energy that it kept differed by a mean 0.4% of the impact's. Where either cell lost an atom off its top, both lost as many in about 70%. The counts of broken bonds differed by 28% of their mean. This sort of impact hasn't been checked against measurements.", "doubts": ["Some of these results are doubtful; see the notes after them."], "depths": "Depths count down from the host's top, which is the highest atom of its own elements in the slab at rest, outside any loose molecule, and are negative above that. Bonds are judged by distance.", "first_atoms_near_the_line_of_flight_in_r²SCAN": [{"atom": "H", "depth_Å": -0.83, "off_the_line_by_Å": 0.54, "bonded_to": "1 N", "its_shortest_bond_Å": 1.02, "Bader_charge_e": 0.47}, {"atom": "N", "depth_Å": 0.0, "off_the_line_by_Å": 0.95, "bonded_to": "1 Si and 2 H", "its_shortest_bond_Å": 1.01, "Bader_charge_e": -1.74}, {"atom": "H", "depth_Å": -0.21, "off_the_line_by_Å": 1.74, "bonded_to": "1 N", "its_shortest_bond_Å": 1.01, "Bader_charge_e": 0.52}, {"atom": "Si", "depth_Å": 1.42, "off_the_line_by_Å": 0.1, "bonded_to": "4 N", "its_shortest_bond_Å": 1.7, "Bader_charge_e": 3.09}], "outcome_in_r²SCAN": "The Ar is reflected, and keeps 4.14 eV (16.6% of its energy). Nothing else leaves within 277 fs. No bond is left broken or new.", "the_trajectory_in_r²SCAN": {"fs": 277, "steps": 400, "the_projectile's_greatest_depth_Å": 0.14, "its_closest_approaches_Å": {"F": 2.24, "H": 1.48, "N": 1.94, "Si": 1.89}, "what_came_clear": [{"what": "Ar", "through": "the top", "clear_after_fs": 149, "kinetic_energy_far_away_eV": 4.14, "degrees_from_the_normal": 28, "turned_by_degrees": 152, "cost_of_the_rest_of_its_way_when_taken_out_eV": 0.02}], "greatest_kinetic_energy_of_one_of_the_slab's_atoms_eV": {"Si": {"in_the_trajectory": 1.54, "from_a_head-on_collision_of_two_free_atoms": 24.24}, "N": {"in_the_trajectory": 5.7, "from_a_head-on_collision_of_two_free_atoms": 19.22}, "H": {"in_the_trajectory": 2.77, "from_a_head-on_collision_of_two_free_atoms": 2.4}, "F": {"in_the_trajectory": 0.4, "from_a_head-on_collision_of_two_free_atoms": 21.84}}, "where_the_energy_is_at_the_end_eV": {"the_motion_of_all_that_left": 4.14, "the_motion_of_all_that_stayed": 4.49, "potential_energy": 6.39, "taken_up_by_friction": 10.73, "lost_by_the_total's_error": -0.75}, "some_steps": {"columns": ["fs", "the projectile's depth, Å", "its kinetic energy, eV", "its nearest atom, Å", "the slab's kinetic energy, eV", "the potential energy, eV"], "rows": [[1.2, -3.75, 25.01, "H 2.97", 0.0, -0.01], [7.1, -3.1, 24.95, "H 2.34", 0.0, 0.05], [13.0, -2.45, 24.2, "H 1.76", 0.03, 0.75], [19.1, -1.82, 20.31, "H 1.48", 1.12, 3.55], [26.2, -1.18, 13.65, "N 1.94", 5.01, 6.32], [34.8, -0.58, 9.58, "Si 2.16", 8.63, 6.77], [45.4, -0.04, 4.03, "Si 1.89", 6.62, 14.33], [46.9, 0.0, 3.28, "Si 1.90", 6.76, 14.93], [86.9, -0.51, 2.61, "H 2.31", 9.63, 11.94], [102.6, -1.06, 3.53, "H 1.94", 8.08, 11.84], [117.0, -1.61, 4.06, "H 2.59", 9.25, 9.41], [144.0, -2.68, 4.16, "H 3.00", 8.17, 9.08], [184.4, null, null, null, 7.03, 8.01], [265.3, null, null, null, 5.53, 5.77]]}}, "the_hardest_collision": {"about": "The step with the greatest force on the projectile, before anything had left. Its potential energy counts from the slab at rest and the projectile far away, and is a single point in each method on r²SCAN's structures.", "fs": 46.9, "depth_Å": 0.0, "nearest_atom": "Si", "distance_Å": 1.9, "r²SCAN_force_eV_per_Å": 14.9, "the_projectile's_kinetic_energy_eV": 3.28, "potential_energy_eV": {"r²SCAN": 14.95, "r²SCAN+rVV10": 14.71, "PBEsol": 13.92, "RPBE": 15.68}, "the_methods'_spread": "1.76 eV, which is 7% of the impact's energy"}, "starting_structure": {"about": "36 atoms at and beneath the first contact, relaxed in r²SCAN. All places are in Cartesian Å, with x and y from the aim, and z from the host's top. The line of flight crosses x = y = 0 at z = -1.42.", "cell": [[-6.579, 11.395, 0.0], [-6.579, -11.395, 0.0], [0.0, 0.0, 23.3]], "r²SCAN_gap_on_these_k-points_eV": 4.67, "atoms": ["H 0.49 -0.23 0.83", "H 0.11 -1.74 0.21", "H 4.51 -0.18 0.22", "N 0.48 -0.82 0.00", "N 5.13 -0.95 0.00", "F -1.42 2.92 -0.18", "F -3.85 -1.19 -0.17", "F 2.73 2.62 -0.18", "F -1.41 -4.70 -0.18", "H 0.95 4.58 -0.64", "H -2.27 0.33 -0.65", "H -3.51 3.53 -0.65", "H 2.56 -0.38 -0.80", "H 1.27 -3.33 -0.80", "N 0.57 1.57 -1.30", "Si -0.09 -0.03 -1.42", "Si 2.26 1.79 -1.48", "Si -0.47 2.92 -1.47", "Si -0.46 -4.68 -1.48", "Si -4.32 -1.99 -1.47", "N 2.97 0.25 -1.50", "N 0.52 -3.29 -1.49", "N 0.49 4.31 -1.51", "N -1.78 0.13 -1.52", "N 2.76 -2.22 -2.77", "N -3.81 1.57 -2.81", "Si 1.04 -2.42 -2.88", "Si 3.46 -0.64 -2.88", "N 0.35 -0.84 -2.89", "Si -2.79 0.18 -2.89", "N -1.40 2.94 -2.92", "N 2.76 2.59 -2.91", "N -3.84 -1.20 -2.92", "N 0.58 1.57 -4.34", "Si -0.11 -0.02 -4.35", "N -1.84 0.16 -4.35"]}, "notes_on_the_results": {"doubts": ["The total energy rose by up to 0.75 eV (3% of the impact's energy).", "The run reached its limit of steps at 277 fs, so more might yet have happened."]}, "run_times": ["r²SCAN relaxation in VASP (147 atoms): 675 s on 32 vCPUs (AMD EPYC).", "single points of a free atom or molecule in VASP, in several spin states (r²SCAN) (1 atoms): 32 s on 16 vCPUs (AMD EPYC).", "a leg of a r²SCAN trajectory in VASP, 3 runs (148 atoms): 1,432 to 7,273 s each on 32 vCPUs (AMD EPYC, Intel Xeon).", "single points in VASP (r²SCAN, r²SCAN+rVV10, PBEsol, RPBE), 2 runs (147 to 148 atoms): 163 to 193 s each on 32 vCPUs (AMD EPYC).", "single points of a free atom or molecule in VASP, in several spin states (r²SCAN, r²SCAN+rVV10, PBEsol, RPBE) (1 atoms): 54 s on 16 vCPUs (AMD EPYC).", "r²SCAN single point in VASP, with Bader's charges by critic2 (147 atoms): 361 s on 32 vCPUs (AMD EPYC)."]}